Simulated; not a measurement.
{"property": "how strain changes a point defect's energies", "host": "silicon", "formula": "Si", "defect": "Ga on a site of Si paired with In on a site of Si", "symbol": "Ga_Si–In_Si", "method": "Plane-wave PAW DFT, in a supercell of 256 sites with one k-point away from Γ, Gaussian smearing of 0.01 eV and no symmetry, at 0 K and without vibrations, dispersion or spin–orbit coupling. Each charge starts from its own lowest site, structure and spin, which a search of many sites, rebonded shapes and random moves had found in r²SCAN and HSE06, without strain and with an older build. HSE06 relaxed the atoms to 0.005 eV/Å without strain, and to 0.01 at each strain of the series. DD-r²SCAN and r²SCAN each moved the atoms again, without strain. Each method has its own lattice and elastic constants, and its cutoff's middle is 390 eV in HSE06, 450 eV in DD-r²SCAN and 450 eV in r²SCAN. DD-r²SCAN is a dielectric-dependent global hybrid on r²SCAN, whose 8.5% of exact exchange is the inverse of r²SCAN's optical permittivity. G₀W₀ gives only the slope of the host's gap, on r²SCAN's orbitals and lattice and among 6×6×6 k-points, and warned that its gap or screening isn't converged. Each relaxed cell was searched for lower electronic states, with an open shell's net spin held. A strained one starts from the unstrained structure and magnetic order, so another form may come lower under strain. Dipoles come from the stress less the perfect supercell's, averaged over the defect's own symmetry. Charged formation energies have Kumagai and Oba's correction, with r²SCAN's static permittivity and its slope in the strain. Their dipoles take the band edge's own slope, in place of the program's estimated offset.", "known_error": "Against measurements, and as a share of their mean size, HSE06 missed the volumes of 12 dopants in Si, Ge, GaAs and diamond by 20% on average, the pressure shifts of 16 levels in Si, Ge, GaAs and InP by 19%, and the traceless dipoles of 6 defects in Si and diamond by 26%, with every clear sign right. Most of those levels' shifts are largely the band's own. No other host was checked, and so no oxide or nitride.", "definitions": "Strain and stress are positive in tension. The conventional cell's a lies along x and its b in the plane of x and y, and tensors are listed as xx, yy, zz, yz, xz and xy. The elastic dipole is minus the formation energy's slope in the strain, with the atoms' chemical potentials fixed. The relaxation volume is that energy's slope in the pressure, where 1 Å³ is 6.24 meV/GPa. It's the crystal's change of volume at a fixed number of sites. An atom's listed neighbours are only its nearest, and may leave out bonds that are over about a tenth longer. A charged defect's values depend on where its electrons go, and have the Fermi level tied to the valence band's top unless they name the conduction band. Where a strain splits either edge, dipoles and slopes take its mean, while the series takes the highest valence state and the lowest conduction one. Under biaxial strain the crystal is a film on the named plane with a free face, and under uniaxial stress a bar along the named direction with free sides, both by linear elasticity. Slopes are for the printed orientation under each equivalent plane or direction. The series takes at each sign the one that lowers the energy most, as if the defect could turn. Each charge is oriented and turned by itself, so the difference of two charges' printed slopes needn't be a level's.", "notes": ["At the charge -2: In the search this pair lay above its separated parts at every Fermi level, so it isn't bound, and would last only while they can't move."], "host_crystal": {"space_group": "Fd-3m", "a_b_c_Å": {"HSE06": [5.439, 5.439, 5.439], "DD-r²SCAN": [5.438, 5.438, 5.438], "r²SCAN": [5.444, 5.444, 5.444]}, "volume_per_atom_Å3": {"HSE06": 20.11, "DD-r²SCAN": 20.1, "r²SCAN": 20.17}, "bulk_modulus_GPa": {"HSE06": 98, "DD-r²SCAN": 99, "r²SCAN": 97}, "elastic_constants_in_HSE06_GPa": {"C11": 169, "C12": 63, "C44": 81}, "band_gap_eV": {"HSE06": 1.14, "DD-r²SCAN": 1.13, "r²SCAN": 0.77}, "gap_under_pressure_meV_per_GPa": {"HSE06": -17.8, "DD-r²SCAN": -17.0, "r²SCAN": -17.7, "G₀W₀": -15.4}, "dipole_to_add_per_unit_charge_for_the_conduction_band_in_HSE06_eV": [-1.7, -1.7, -1.7, 0.0, 0.0, 0.0]}, "states": [{"charge": 0, "net_spin_μB": 0, "structure_in_HSE06": {"point_group_within_0.04_Å": "3m", "in_words": "One In has 3 Si at 2.50 Å, and lies 0.24 Å from a site of Si, which in the perfect crystal has 4 neighbours at a mean 2.35 Å. One Ga has 3 Si at 2.36 Å, and lies 0.42 Å from a site of Si, which in the perfect crystal has 4 neighbours at a mean 2.35 Å.", "nearest_atoms_Å": ["In -0.87 0.87 0.87", "Ga 0.87 -0.87 -0.87", "Si 2.02 0.84 -2.02", "Si 2.02 -2.02 0.84", "Si -0.84 -2.02 -2.02", "Si -2.18 -0.82 2.18", "Si -2.18 2.18 -0.82", "Si 0.82 2.18 2.18"]}, "Bader_charges_and_volumes_in_HSE06": "In +0.32 e and 25.1 Å³; Ga +0.20 e and 20.2 Å³", "elastic_dipole_eV": {"HSE06": [9.9, 9.9, 9.9, -4.4, 4.4, 4.4], "DD-r²SCAN": [9.4, 9.4, 9.4, -4.6, 4.6, 4.6], "r²SCAN": [9.1, 9.1, 9.1, -4.6, 4.6, 4.6]}, "relaxation_volume_Å3": {"HSE06": 16.2, "DD-r²SCAN": 15.3, "r²SCAN": 15.0}, "slopes_of_the_formation_energy": {"meV_per_%_of_biaxial_strain": {"(0 0 1), (0 1 0), (1 0 0)": {"HSE06": -124, "DD-r²SCAN": -120, "r²SCAN": -115}}, "meV_per_%_of_strain_under_uniaxial_stress": {"[1 1 0], [1 0 1], [0 1 -1]": {"HSE06": -105, "DD-r²SCAN": -104, "r²SCAN": -103}, "[1 -1 0], [1 0 -1], [0 1 1]": {"HSE06": -12, "DD-r²SCAN": -8, "r²SCAN": -5}}}}, {"charge": -1, "net_spin_μB": 1, "structure_in_HSE06": {"point_group_within_0.04_Å": "3m", "in_words": "One In has 3 Si at 2.51 Å and 1 Ga at 2.70 Å, and lies on a site of Si, which in the perfect crystal has 4 neighbours at a mean 2.35 Å. One Ga has 3 Si at 2.36 Å and 1 In at 2.70 Å, and lies 0.27 Å from a site of Si, which in the perfect crystal has 4 neighbours at a mean 2.35 Å. The largest moments, in μB, are 0.23 on In and 0.23 on Ga.", "nearest_atoms_Å": ["In -0.78 0.78 0.78", "Ga 0.78 -0.78 -0.78", "Si 2.02 0.81 -2.02", "Si 2.02 -2.02 0.81", "Si -0.81 -2.02 -2.02", "Si -2.19 -0.76 2.19", "Si -2.19 2.19 -0.76", "Si 0.76 2.19 2.19"]}, "Bader_charges_and_volumes_in_HSE06": "In +0.27 e and 24.5 Å³; Ga +0.14 e and 19.7 Å³", "elastic_dipole_eV": {"HSE06": [9.2, 9.2, 9.2, -2.6, 2.6, 2.6], "DD-r²SCAN": [8.8, 8.8, 8.8, -2.6, 2.6, 2.6], "r²SCAN": [8.6, 8.6, 8.6, -2.6, 2.6, 2.6]}, "relaxation_volume_Å3": {"HSE06": 15.0, "DD-r²SCAN": 14.3, "r²SCAN": 14.2}, "relaxation_volume_with_the_Fermi_level_at_the_conduction_band_Å3": {"HSE06": 17.8, "DD-r²SCAN": 17.1, "r²SCAN": 17.1}, "slopes_of_the_formation_energy": {"meV_per_%_of_biaxial_strain": {"(0 0 1), (0 1 0), (1 0 0)": {"HSE06": -115, "DD-r²SCAN": -112, "r²SCAN": -109}}, "meV_per_%_of_strain_under_uniaxial_stress": {"[1 1 0], [1 0 1], [0 1 -1]": {"HSE06": -81, "DD-r²SCAN": -80, "r²SCAN": -79}, "[1 -1 0], [1 0 -1], [0 1 1]": {"HSE06": -26, "DD-r²SCAN": -25, "r²SCAN": -23}}}}, {"charge": -2, "net_spin_μB": 0, "structure_in_HSE06": {"point_group_within_0.04_Å": "3m", "in_words": "One In has 3 Si at 2.52 Å and 1 Ga at 2.52 Å, and lies on a site of Si, which in the perfect crystal has 4 neighbours at a mean 2.35 Å. One Ga has 3 Si at 2.36 Å and 1 In at 2.52 Å, and lies 0.18 Å from a site of Si, which in the perfect crystal has 4 neighbours at a mean 2.35 Å.", "nearest_atoms_Å": ["Ga -0.73 -0.73 0.73", "In 0.73 0.73 -0.73", "Si 0.75 -2.03 2.03", "Si -2.03 -2.03 -0.75", "Si -2.03 0.75 2.03", "Si -0.70 2.19 -2.19", "Si 2.19 2.19 0.70", "Si 2.19 -0.70 -2.19"]}, "Bader_charges_and_volumes_in_HSE06": "In +0.21 e and 24.0 Å³; Ga +0.12 e and 19.0 Å³", "elastic_dipole_eV": {"HSE06": [8.9, 8.9, 8.9, 0.2, 0.2, -0.2], "DD-r²SCAN": [8.6, 8.6, 8.6, 0.2, 0.2, -0.2], "r²SCAN": [8.3, 8.3, 8.3, 0.2, 0.2, -0.2]}, "relaxation_volume_Å3": {"HSE06": 14.5, "DD-r²SCAN": 13.9, "r²SCAN": 13.8}, "relaxation_volume_with_the_Fermi_level_at_the_conduction_band_Å3": {"HSE06": 20.2, "DD-r²SCAN": 19.3, "r²SCAN": 19.5}, "slopes_of_the_formation_energy": {"meV_per_%_of_biaxial_strain": {"(0 0 1), (0 1 0), (1 0 0)": {"HSE06": -112, "DD-r²SCAN": -109, "r²SCAN": -106}}, "meV_per_%_of_strain_under_uniaxial_stress": {"[1 1 0], [1 0 -1], [0 1 -1]": {"HSE06": -50, "DD-r²SCAN": -49, "r²SCAN": -47}, "[1 -1 0], [0 1 1], [1 0 1]": {"HSE06": -54, "DD-r²SCAN": -53, "r²SCAN": -52}}}}], "levels": [{"transition": "(0/-1)", "above_the_valence_band_eV": {"HSE06": 0.67, "DD-r²SCAN": 0.58, "r²SCAN": 0.41}, "growth_of_its_distance_from_the_valence_band_meV_per_GPa": {"HSE06": -8, "DD-r²SCAN": -6, "r²SCAN": -5}, "growth_of_its_distance_from_the_conduction_band_meV_per_GPa": {"HSE06": -10, "DD-r²SCAN": -11, "r²SCAN": -13}}, {"transition": "(-1/-2)", "notes": ["In r²SCAN it lies outside the gap."], "above_the_valence_band_eV": {"HSE06": 1.1, "DD-r²SCAN": 1.07, "r²SCAN": 0.87}, "growth_of_its_distance_from_the_valence_band_meV_per_GPa": {"HSE06": -3, "DD-r²SCAN": -3, "r²SCAN": -3}, "growth_of_its_distance_from_the_conduction_band_meV_per_GPa": {"HSE06": -15, "DD-r²SCAN": -14, "r²SCAN": -15}}], "agreement_of_the_methods": "Each of the defect's volumes and slopes has 3 methods. Of the 17 that aren't close to zero, they agree on every sign, and their range is a median 5% of the largest size. They agree on the order of the charges' volumes.", "series_in_HSE06": {"hydrostatic_pressure": {"volume_change_%": [-1.5, 0.0, 1.5], "pressure_GPa": [1.52, 0.0, -1.42], "band_gap_eV": [1.109, 1.136, 1.162], "charge_0": {"change_in_formation_energy_meV": [148, 0, -148], "mean_distance_from_In_to_its_3_nearest_Si_Å": [2.495, 2.504, 2.513], "mean_distance_from_Ga_to_its_3_nearest_Si_Å": [2.349, 2.36, 2.371]}, "charge_-1": {"change_in_formation_energy_meV": [138, 0, -137], "mean_distance_from_In_to_its_3_nearest_Si_Å": [2.503, 2.514, 2.525], "mean_distance_from_Ga_to_its_3_nearest_Si_Å": [2.35, 2.362, 2.373]}, "charge_-2": {"change_in_formation_energy_meV": [133, 0, -134], "mean_distance_from_In_to_its_3_nearest_Si_Å": [2.504, 2.515, 2.526], "mean_distance_from_Ga_to_its_3_nearest_Si_Å": [2.345, 2.357, 2.369]}, "(0/-1)_above_the_valence_band_eV": [0.658, 0.669, 0.68], "(-1/-2)_above_the_valence_band_eV": [1.1, 1.105, 1.108]}, "biaxial_strain_on_(0 0 1)_unless_another_is_named": {"strain_%": [-2.0, -1.0, 0.0, 1.0, 2.0], "stress_GPa": [-3.92, -1.9, 0.0, 1.8, 3.49], "volume_change_per_unit_strain": 1.26, "band_gap_eV": [0.89, 1.015, 1.136, 0.965, 0.799], "rise_of_the_valence_top_beyond_its_mean_slope_meV": [97, 46, 0, 86, 169], "what_spin–orbit_coupling_would_add_to_that_rise_meV": [0, 0, 0, -14, -16], "charge_0": {"change_in_formation_energy_meV": [180, 109, 0, -137, -294], "mean_distance_from_In_to_its_3_nearest_Si_Å": [2.493, 2.497, 2.504, 2.512, 2.522], "mean_distance_from_Ga_to_its_3_nearest_Si_Å": [2.344, 2.351, 2.36, 2.369, 2.38]}, "charge_-1": {"change_in_formation_energy_meV": [105, 62, 0, -207, -422], "mean_distance_from_In_to_its_3_nearest_Si_Å": [2.498, 2.506, 2.514, 2.523, 2.533], "mean_distance_from_Ga_to_its_3_nearest_Si_Å": [2.343, 2.352, 2.362, 2.372, 2.382]}, "charge_-2": {"change_in_formation_energy_meV": [22, 18, 0, -286, -571], "mean_distance_from_In_to_its_3_nearest_Si_Å": [2.497, 2.506, 2.515, 2.524, 2.534], "mean_distance_from_Ga_to_its_3_nearest_Si_Å": [2.338, 2.347, 2.357, 2.368, 2.378]}, "(0/-1)_above_the_valence_band_eV": [0.593, 0.622, 0.669, 0.598, 0.54], "(-1/-2)_above_the_valence_band_eV": [1.022, 1.06, 1.105, 1.026, 0.957], "notes": ["At -2%, -1%, +1% and +2%, (-1/-2) lies in the conduction band, so the charge -2 isn't stable in the gap there, though the supercell holds it."]}, "uniaxial_stress_along_[1 1 0]_unless_another_is_named": {"strain_%": [-1.0, 0.0, 1.0], "stress_GPa": [-1.76, 0.0, 1.7], "volume_change_per_unit_strain": 0.59, "band_gap_eV": [1.027, 1.136, 1.048], "rise_of_the_valence_top_beyond_its_mean_slope_meV": [74, 0, 40], "what_spin–orbit_coupling_would_add_to_that_rise_meV": [-13, 0, -5], "charge_0": {"direction": ["[1 -1 0]", null, "[1 1 0]"], "change_in_formation_energy_meV": [-3, 0, -104], "mean_distance_from_In_to_its_3_nearest_Si_Å": [2.503, 2.504, 2.51], "mean_distance_from_Ga_to_its_3_nearest_Si_Å": [2.358, 2.36, 2.366]}, "charge_-1": {"direction": ["[1 -1 0]", null, "[1 1 0]"], "change_in_formation_energy_meV": [-54, 0, -121], "mean_distance_from_In_to_its_3_nearest_Si_Å": [2.511, 2.514, 2.519], "mean_distance_from_Ga_to_its_3_nearest_Si_Å": [2.359, 2.362, 2.368]}, "charge_-2": {"direction": ["[1 1 0]", null, "[1 -1 0]"], "change_in_formation_energy_meV": [-99, 0, -135], "mean_distance_from_In_to_its_3_nearest_Si_Å": [2.511, 2.515, 2.52], "mean_distance_from_Ga_to_its_3_nearest_Si_Å": [2.354, 2.357, 2.363]}, "(0/-1)_above_the_valence_band_eV": [0.618, 0.669, 0.651], "(-1/-2)_above_the_valence_band_eV": [1.06, 1.105, 1.091], "notes": ["At -1% and +1%, (-1/-2) lies in the conduction band, so the charge -2 isn't stable in the gap there, though the supercell holds it."]}}, "run_times": ["HSE06 relaxation and search for lower states of the perfect supercell, in the DFT code (256 atoms): 30 s on one H200.", "HSE06 relaxation and search for lower states, in the DFT code, 3 runs (256 atoms): 38 to 50 s each on one H100.", "HSE06 relaxations and searches for lower states under strain of the perfect supercell, in the DFT code, 2 runs (256 atoms): 59 to 105 s each on one H100.", "HSE06 relaxations and searches for lower states under strain of the perfect supercell, in the DFT code, 2 runs (256 atoms): 61 to 65 s each on one H200.", "HSE06 relaxations and searches for lower states under strain, in the DFT code, 3 runs (256 atoms): 256 to 314 s each on one H100.", "DD-r²SCAN relaxation and search for lower states of the perfect supercell, in the DFT code (256 atoms): 47 s on one H200.", "DD-r²SCAN relaxation and search for lower states, in the DFT code, 3 runs (256 atoms): 53 to 61 s each on one H100.", "r²SCAN relaxation and search for lower states of the perfect supercell, in the DFT code (256 atoms): 158 s on 16 vCPUs (AMD EPYC).", "r²SCAN relaxation and search for lower states, in the DFT code, 3 runs (256 atoms): 450 to 865 s each on 16 vCPUs (Intel Xeon)."]}